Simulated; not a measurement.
{"formula": "Sc4AgAl3", "space_group": "I4/mmm", "property": "Bader charges", "method": {"name": "r²SCAN, with Bader's analysis of the density", "program": "our DFT code", "known_error": "In our tests on over 100 crystals, our DFT code's and VASP's mean charges of an element differed by 0.01 e in the median, and by about 0.3 e at most, in perchlorates, where our DFT code's match a calculation with all the electrons."}, "notes": ["A Bader charge is not an oxidation state: in a salt it's usually smaller, and in an alloy it also counts how the atoms share the space.", "Our own script averages the atoms' charges, and gives any maximum of the density on a bond between two like atoms of a non-metal or metalloid to those atoms.", "Electrons between the atoms, as in an electride, count as an atom's unless the density has a maximum there."], "structure": {"cell": {"a": 4.788, "c": 13.689}, "sites": [["Sc", "8g", 0, 0.5, 0.125], ["Ag", "2a", 0, 0, 0], ["Al", "2b", 0, 0, 0.5], ["Al", "4e", 0, 0, 0.2493]], "relaxed_in": "r²SCAN", "starting_structure": "a guess, made by putting other elements into another crystal's structure, and relaxing or resizing it with learned potentials"}, "values": {"mean_charges_e": {"Sc": 1.38, "Ag": -1.43, "Al": -1.36}, "mean_basin_volumes_Å3": {"Sc": 12.5, "Ag": 26.3, "Al": 26.8}}, "ground_state": {"method": "r²SCAN", "program": "our DFT code", "energy_above_hull_meV_per_atom": 9, "magnetic_order": "none"}, "run_times": {"this_property": ["Our DFT code, r²SCAN single point with Bader charges (8 atoms, 576 k-points): 14 s on 4 vCPUs (AMD EPYC)."]}}